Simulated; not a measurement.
{"formula": "NaCeP2S6", "space_group": "P-1", "property": "effective masses", "method": {"name": "r²SCAN without spin–orbit coupling or phonons, as the bare bands' conductivity masses, averaged over each edge's carriers at 300 K", "program": "The DFT code and BoltzTraP2 26.3.1"}, "notes": ["A carrier's mass is the harmonic mean over directions.", "The distance to the next band is the least at one k-point, among the states within 0.1 eV of the edge.", "A density-of-states mass is that of one band with both spins which would hold as many carriers.", "The moments are held in their order, which a real crystal may have lost at 300 K. Another order, even of nearly the same energy, can halve or double a heavy mass.", "Values are capped at 50 mₑ. A heavier mass is only rough, and the interpolation's noise can make it far too light.", "Coordinates of k are in the reciprocal axes of the conventional cell.", "The remaining notes are on the crystal's structure and ground state.", "r²SCAN leaves the 4f electron of trivalent Ce at the Fermi level, which can make an insulator a metal. A partly filled 4f shell has several states in r²SCAN, and a calculation can end in one that is up to 0.1 eV per atom above the lowest.", "r²SCAN can choose the wrong magnetic order, or give one to a crystal that really has none."], "caution": "Some of these results are doubtful; see the notes after them.", "structure": {"cell": {"a": 7.051, "b": 7.322, "c": 9.31, "alpha": 87.42, "beta": 87.11, "gamma": 87.46}, "sites": [["Na", "2i", 0.0231, 0.0974, 0.2204], ["Ce", "2i", 0.4848, 0.6159, 0.25], ["P", "2i", 0.1423, 0.5399, 0.5324], ["P", "2i", 0.4362, 0.8935, 0.9373], ["S", "2i", 0.1272, 0.5369, 0.75], ["S", "2i", 0.1909, 0.7856, 0.4362], ["S", "2i", 0.2086, 0.8063, 0.0587], ["S", "2i", 0.3269, 0.3379, 0.4604], ["S", "2i", 0.3557, 0.3099, 0.0628], ["S", "2i", 0.3764, 0.0093, 0.7442]], "relaxed_in": "r²SCAN", "starting_structure": "a guess, made by putting other elements into another crystal's structure, and relaxing or resizing it with learned potentials"}, "values": {"electron_mass_mₑ": "over 50", "electron_masses_by_direction_mₑ": {"at 17° from [01−1]": "over 50", "at 11° from [111]": "over 50", "at 24° from the normal to the bc plane": "over 50"}, "electron_density_of_states_mass_mₑ": 19, "effective_density_of_conduction_states_at_300_K_per_cm3": 2.1e+21, "conduction_bottom_at": "zone-boundary point k = (0.5, 0.5, 0)", "distance_to_the_next_conduction_band_of_its_spin_eV": 0.0, "distance_to_the_conduction_bottom_of_the_other_spin_eV": 0.73, "hole_mass_mₑ": "over 50", "hole_masses_by_direction_mₑ": {"at 9° from [10−1]": "over 50", "at 25° from [101]": "over 50", "normal to the ac plane": "over 50"}, "hole_density_of_states_mass_mₑ": 16, "effective_density_of_valence_states_at_300_K_per_cm3": 1.6e+21, "valence_top_at": "zone-boundary point k = (0.5, 0, 0.5)", "distance_to_the_next_valence_band_of_its_spin_eV": 0.0, "distance_to_the_valence_top_of_the_other_spin_eV": 1.16}, "ground_state": {"method": "r²SCAN", "program": "dft", "energy_above_hull_meV_per_atom": 0, "magnetic_order": "ferromagnetic", "kind_of_order_is_decided_in_this_method": false}, "notes_on_the_results": {"notes": ["Electrons, whose edge lies at the zone-boundary point k = (0.5, 0.5, 0): 62 mₑ at 17° from [01−1], 130 at 11° from [111] and 250 at 24° from the normal to the bc plane, with a harmonic mean of 110. Their density-of-states mass, that of one band with both spins which would hold as many carriers as all their valleys do, is 19.1 mₑ. At the edge's own wavevector, the next band of its spin lies 0.04 eV higher. Among the states within 0.1 eV of the edge, that vertical distance falls to zero. The other spin's edge lies about 0.73 eV higher.", "Holes, whose edge lies at the zone-boundary point k = (0.5, 0, 0.5): 84 mₑ at 9° from [10−1], 170 at 25° from [101] and 780 normal to the ac plane, with a harmonic mean of 160. Their density-of-states mass, that of one band with both spins which would hold as many carriers as all their valleys do, is 15.7 mₑ. At the edge's own wavevector, the next band of its spin lies 0.05 eV lower. Among the states within 0.1 eV of the edge, that vertical distance falls to zero. The other spin's edge lies about 1.16 eV lower.", "HSE06 puts the conduction bottom at zone-boundary point k = (0.5, 0, 0.5), so the electrons' masses may differ from these.", "The gap of these bands, 1.00 eV, is well under HSE06's, 3.60, so their edges may be other states than the real ones, or have other shapes.", "The conduction band may be cerium's 4f, which r²SCAN misplaces.", "The interpolation failed our checks on a uniform k-mesh of 108 points, so these masses are from one of 320, with any finer points near the band edges.", "A check of the slopes at some points suggests that the interpolation makes the electrons about 11% too heavy.", "A check of the slopes at some points suggests that the interpolation makes the holes about 8% too heavy.", "The remaining notes are on the crystal's structure and ground state.", "The magnetic order is undecided, since the lowest states are too close to rank with confidence.", "The gap depends on the order: in r²SCAN and on the same k-points, another state, with opposed spins and no net moment, has a gap that is 0.06 eV wider.", "Beside the open 4f shell of trivalent Ce, the gap in r²SCAN usually opens at the 4f levels, and one of this size was typically a third of HSE06's in our tests."], "on_the_method": {"known_error": "We have no test on magnets or on bands as narrow as its electrons' and holes', whose masses depend strongly on the functional, and whose real carriers often hop as small polarons."}}, "run_times": {"this_property": ["r²SCAN single point with band energies, 8 runs (20 atoms, 80 k-points, spin-polarised): from 54 s (bands at 68 k-points) to 2.9 min (bands at 320 k-points) on 16 vCPUs (Intel Xeon), summing to 13 min.", "BoltzTraP2, band interpolation and Boltzmann transport, 2 runs (20 atoms, 8 bands): 4 s (63 irreducible k-points) and 4 s (190 irreducible k-points) on 4 vCPUs (AMD EPYC).", "Together these used 3.5 vCPU-hours."]}}